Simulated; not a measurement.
{"title": "The binding of C–O pairs in NiSi", "host": {"structure": "MnP type", "space_group": "Pnma (62)", "sites_in_the_supercell": 96, "its_shortest_side_Å": 11.1}, "method": "Plane-wave PAW DFT in VASP 6.6.1, at 0 K and with no zero-point energy, in one periodic supercell of the ideal crystal. The learned potential PET-MAD proposed starts, and r²SCAN relaxed them. PBEsol and RPBE are single points on those structures, scaled to each one's own volume, and might themselves prefer others. All three share r²SCAN's corrections for a denser k-mesh and for elastic images. Relaxations were at a fixed lattice, at 420 eV on a 3×3×3 Γ-centred mesh. The pairs' began shaken, and any symmetry that they nearly ended with was then made exact. The guests' values are from final single points at 500 eV, on a 4×4×4 shifted mesh, with Gaussian smearing of 0.2 eV extrapolated to none. The denser mesh is 6×6×6 shifted, with r²SCAN's density held, so VASP warns of its stress and forces, which aren't used. The ratios of the host's axes are r²SCAN's in our DFT code, another code. The potential relaxed 25 placings of the pair, and r²SCAN 5 of those: the nearest few, and the potential's lowest. So a lower form, or a bound one further apart, can have been missed. Of the forms that the potential's lowest led to, 1 lay over 0.12 eV above r²SCAN's lowest at the relaxations' settings, and went no further. Sites are compared without the correction for images, in the limit where the host is rich in Si, and another composition can favour another site. No run with a guest had spin.", "definitions": "A binding energy is the total energy of the two lone guests' cells, less that of the pair's cell and the perfect one, so it's positive where they attract. It's corrected for each cell's elastic energy with its periodic images, by point dipoles in an anisotropic continuum, from r²SCAN's stresses and stiffness in all three methods. Each guest is on the site that r²SCAN found lowest for it alone, of those listed as tried, and may shift in a pair. Only the lowest place of each sort is given, and another, such as a second kind of void, can lie within 0.03 eV. The host lacks only the atoms that the guests replace. No further vacancy, antisite or third guest takes part, and nothing precipitates, though any of those may lie far lower. Spins are collinear, with no spin–orbit coupling. A relaxation volume is that by which the free crystal would swell, and a moment is that in the atom's own sphere. A guest's neighbours are the host's atoms up to 0.35 Å beyond its nearest. A lone guest's offset of under 0.1 Å from its site may only be left from a shaken start.", "lab_check": "Pairs in compounds haven't been checked against measurements.", "known_errors": "The cell's size is probably the largest error. Going from 108 to 256 atoms moved r²SCAN's binding energy of the closest pair by 0.004 eV (2%) for Al–Al in Cu and 0.005 (10%) for Cu–Cu in Al, but by 0.08 (48%) for Ti–O in Al, whose greatest fell by 0.06 (60%). So one of under about 0.1 eV may be the cell's, even where the methods agree. Relaxing at the coarser settings can leave 0.02 eV, which is 20% of a weak binding of 0.1 eV. In five cases, denser meshes moved r²SCAN's by up to 0.024 eV (at most 14% of a case's largest), and the other two methods', with the shared correction, by up to 0.04 (at most 42%). In two, a higher cutoff with harder datasets moved them by up to 0.008 eV (5%). Those tests moved a lone guest's relaxation volume by up to 1.3 Å³ (20%). A harder search with the same potential, from another seed, found no lower pair in 6 of 6 cases. All these tests were in Al or Cu, but for one of the self-consistent mesh in Mo. Halving the smearing moves a binding energy by 0.005 eV on average (5% of a weak one), and by up to 0.025. No second code has repeated these values.", "host's_volume_per_atom_Å³": {"r²SCAN": 11.9, "PBEsol": 11.84, "RPBE": 12.47}, "lone_guests_in_r²SCAN": {"C": {"site": "off-centre in a vacancy of Ni", "other_sites_tried_eV_above_it": {"in place of Si": 0.79, "between the sites": 0.66}, "neighbours_Å": "3 Si at 1.89, 1 Ni at 2.00, 1 Si at 2.09", "off_its_site_Å": 0.91, "Bader_charge": -2.54, "relaxation_volume_Å³": 1.5, "principal_elastic_dipoles_eV": [-6.4, -0.8, 10.6]}, "O": {"site": "off-centre in a vacancy of Ni", "other_sites_tried_eV_above_it": {"off-centre in a vacancy of Si": 1.65, "between the sites": 0.95}, "neighbours_Å": "1 Si at 1.74, 2 Si at 1.80", "off_its_site_Å": 1.14, "Bader_charge": -1.73, "relaxation_volume_Å³": 2.4, "principal_elastic_dipoles_eV": [-4.1, 2.2, 7.2]}}, "pairs": [{"distance_Å": 2.54, "binding_energy_eV": {"r²SCAN": 1.51, "PBEsol": 1.263, "RPBE": 1.351}, "of_which_the_corrections_eV": {"for_images": 0.032, "to_the_densest_mesh": -0.006}, "r²SCAN": {"their_sites'_distance_Å": 2.65, "shared_neighbours": 1, "change_in_relaxation_volume_Å³": 0.5, "host's_largest_move_Å": 1.14, "C": {"neighbours_Å": "3 Si at 1.85, 1 Si at 1.90", "off_its_site_Å": 0.96, "Bader_charge": -2.7}, "O": {"neighbours_Å": "1 Si at 1.77, 2 Si at 1.81", "off_its_site_Å": 1.45, "Bader_charge": -1.7}}}, {"distance_Å": 2.59, "binding_energy_eV": {"r²SCAN": 0.207, "PBEsol": 0.078, "RPBE": 0.163}, "of_which_the_corrections_eV": {"for_images": 0.007, "to_the_densest_mesh": -0.002}, "r²SCAN": {"their_sites'_distance_Å": 3.85, "shared_neighbours": 2, "change_in_relaxation_volume_Å³": 1.8, "host's_largest_move_Å": 0.58, "C": {"neighbours_Å": "1 Si at 1.88, 2 Si at 1.89, 1 Ni at 2.01, 1 Si at 2.04", "off_its_site_Å": 0.93, "Bader_charge": -2.57}, "O": {"neighbours_Å": "1 Si at 1.74, 1 Si at 1.77, 1 Si at 1.81", "off_its_site_Å": 1.2, "Bader_charge": -1.74}}}, {"distance_Å": 2.78, "binding_energy_eV": {"r²SCAN": 0.728, "PBEsol": 0.699, "RPBE": 0.642}, "of_which_the_corrections_eV": {"for_images": 0.002, "to_the_densest_mesh": -0.008}, "r²SCAN": {"their_sites'_distance_Å": 2.65, "shared_neighbours": 0, "change_in_relaxation_volume_Å³": -1.7, "host's_largest_move_Å": 0.69, "C": {"neighbours_Å": "2 Si at 1.90, 1 Si at 1.94, 1 Ni at 2.08, 1 Si at 2.12", "off_its_site_Å": 0.84, "Bader_charge": -2.49}, "O": {"neighbours_Å": "2 Si at 1.78, 1 Si at 1.87", "off_its_site_Å": 1.16, "Bader_charge": -1.72}}}, {"distance_Å": 3.21, "binding_energy_eV": {"r²SCAN": -0.224, "PBEsol": -0.223, "RPBE": -0.198}, "of_which_the_corrections_eV": {"for_images": 0.046, "to_the_densest_mesh": -0.002}, "r²SCAN": {"their_sites'_distance_Å": 3.34, "shared_neighbours": 1, "change_in_relaxation_volume_Å³": 0.8, "host's_largest_move_Å": 0.65, "C": {"neighbours_Å": "1 Si at 1.88, 1 Si at 1.89, 1 Si at 1.95, 1 Ni at 2.01, 1 Si at 2.07", "off_its_site_Å": 0.93, "Bader_charge": -2.54}, "O": {"neighbours_Å": "1 Si at 1.74, 1 Si at 1.79, 1 Si at 1.84", "off_its_site_Å": 1.13, "Bader_charge": -1.72}}}], "greatest_binding_energy_of_these_eV": {"r²SCAN": 1.51, "PBEsol": 1.263, "RPBE": 1.351}, "the_methods'_agreement": {"the_closest_form": "attracts in r²SCAN, PBEsol and RPBE", "each_method's_lowest_form": "attracts in r²SCAN, PBEsol and RPBE", "methods_that_prefer_another_form_than_r²SCAN's_by_over_0.02_eV": "none"}, "pairing_constant": {"about": "The number of pairs over the product of the lone guests' numbers, all three counted per host atom, in a dilute solution at equilibrium. It's summed over the listed forms that bind, each by its number of orientations, and has no vibrational or magnetic entropy, so it's good only to an order of magnitude at best. It's less sure where a lone guest rattles on its site, as F does in Cu, whose 24 orientations could as well count as one. The guests may not move fast enough to reach it.", "log10_at_100_°C": {"r²SCAN": 20.7, "PBEsol": 17.4, "RPBE": 18.5}, "log10_at_400_°C": {"r²SCAN": 11.6, "PBEsol": 9.8, "RPBE": 10.4}}, "atoms_near_r²SCAN's_lowest_pair_Å": "C 0.00 0.00 0.00; O -1.96 0.00 -1.61; Si -0.21 0.00 -1.84; Si -3.00 1.47 -1.47; Si -3.00 -1.47 -1.47; Si -0.57 1.67 0.56; Si -0.57 -1.67 0.56; Si 1.35 0.00 1.33; Ni -2.24 1.76 -3.73; Ni -2.24 -1.76 -3.73; Ni -4.72 0.00 -0.83; Ni 3.08 0.00 -0.21; Si 2.11 1.70 -1.48; Si 2.11 -1.70 -1.48; Si -3.75 0.00 -4.24; Ni 0.36 1.69 2.68; Ni 0.36 -1.69 2.68; Ni 0.43 1.79 -2.99; Ni 0.43 -1.79 -2.99; Si -3.66 0.00 1.26", "doubts": ["Each guest replaces an atom of its own. The two weren't tried in place of a single atom, which may be lower.", "Some of these results are doubtful; see the notes after them."], "notes_on_the_results": {"doubts": ["Alone, C and O are each in effect an interstitial bound to a vacancy, so part of a binding may be to the vacancy.", "r²SCAN's binding energy is still -0.22 eV in the farthest form, so further shells, and the guests' periodic images, may matter too."]}, "run_times": ["a reference's energy against its size, by r²SCAN in VASP, 3 runs (4 to 8 atoms): 200 to 847 s each on 32 vCPUs (AMD EPYC).", "a reference's energy against its size, by PBEsol in VASP (8 atoms): 581 s on 32 vCPUs (AMD EPYC).", "a reference's energy against its size, by RPBE in VASP (8 atoms): 678 s on 32 vCPUs (AMD EPYC).", "a relaxation by r²SCAN at the quick settings, in VASP, 27 runs (96 to 97 atoms): 3,004 to 16,402 s each on 32 vCPUs (AMD EPYC, Intel Xeon).", "the strained host, for its stiffness, by r²SCAN in VASP, 6 runs (8 atoms): 1,081 to 1,292 s each on 32 vCPUs (AMD EPYC).", "tests of the perfect cell for a distortion and a moment, by r²SCAN in VASP (96 atoms): 10,578 s on 32 vCPUs (AMD EPYC).", "a single point by r²SCAN at the final settings, and on a denser mesh with its density held, in VASP, 13 runs (96 to 97 atoms): 3,361 to 16,811 s each on 32 vCPUs (AMD EPYC, Intel Xeon).", "a search with the learned potential PET-MAD, 13 runs: 27 to 209 s each on 8 vCPUs (AMD EPYC, Intel Xeon).", "a single point by PBEsol at the final settings, in VASP, 7 runs (96 atoms): 637 to 1,989 s each on 32 vCPUs (AMD EPYC, Intel Xeon).", "a single point by RPBE at the final settings, in VASP, 7 runs (96 atoms): 925 to 3,255 s each on 32 vCPUs (AMD EPYC, Intel Xeon)."]}